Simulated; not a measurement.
{"formula": "SrAl2P2", "space_group": "P6_3/mmc", "property": "elastic stiffness", "method": {"name": "r²SCAN, from the stresses under strains of about 1% with the atoms relaxed, at 0 K", "program": "dft", "known_error": "In our tests of r²SCAN on semiconductors and insulators without moments, the bulk modulus was typically 6% from the measured one (167 crystals), and the shear modulus 4%, mostly too high (57). The strained cells have tetrahedra with Blöchl's correction."}, "notes": ["The constants are the independent ones, in Voigt's notation, with x along a and y in the plane of a and b.", "The first three moduli are a polycrystal's, as Hill's means of Reuss's and Voigt's bounds, and they give the sound speeds and the Debye temperature. The hydrostatic bulk modulus is a single crystal's, in the limit of zero pressure. The minimum conductivity is Cahill's estimate of what vibrations alone would carry in the same solid fully disordered, at high temperature, and isn't the crystal's.", "An elastically stable crystal can still have unstable vibrations."], "caution": "The crystal's structure or ground state is in some doubt; see the notes after the results.", "values": {"bulk_modulus_GPa": 69.1, "shear_modulus_GPa": 49.2, "young_modulus_GPa": 119, "poisson_ratio": 0.21, "elastically_stable": true, "elastic_constants_GPa": {"C11": 138, "C12": 36.4, "C13": 33.7, "C33": 139, "C44": 46.0}, "density_g_per_cm3": 2.96, "hydrostatic_bulk_modulus_GPa": 69.1, "bulk_modulus_bounds_GPa": [69.1, 69.1], "shear_modulus_bounds_GPa": [49.1, 49.3], "universal_anisotropy_index": 0.02, "bulk_over_shear_modulus": 1.41, "young_moduli_along_x_y_z_GPa": [123, 123, 126], "linear_compressibilities_along_x_y_z_per_TPa": [4.8, 4.8, 4.87], "longitudinal_sound_speed_km_per_s": 6.74, "transverse_sound_speed_km_per_s": 4.07, "mean_sound_speed_km_per_s": 4.5, "debye_temperature_K": 473, "minimum_lattice_thermal_conductivity_W_per_m_K": 1.0}, "structure": {"cell": {"a": 3.903, "c": 17.29}, "sites": [["Sr", "2a", 0, 0, 0], ["Al", "4f", "1/3", "2/3", 0.1752], ["P", "4f", "1/3", "2/3", 0.6193]], "relaxed_in": "r²SCAN", "starting_structure": "a guess, made by putting other elements into another crystal's structure, and relaxing or resizing it with learned potentials"}, "ground_state": {"method": "r²SCAN", "program": "dft", "energy_above_hull_meV_per_atom": 52, "magnetic_order": "none"}, "notes_on_the_results": {"notes": ["The remaining notes are on the crystal's structure and ground state.", "In r²SCAN, a gap as narrow as this crystal's is often half the real one, or less."]}, "run_times": {"this_property": ["r²SCAN relaxation in a fixed cell for the elastic constants, 4 runs (10 atoms, 1,156 k-points, 4 steps): 10 to 18 s each on 16 vCPUs, summing to 58 s."]}}